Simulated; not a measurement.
{"material": "R-3m Ba₃Nb₂O₈(0001) on P2₁/c SrBiO₃(011)", "family": "junctions of semiconductors and insulators", "design": {"substrate": "SrBiO3", "film": "Ba3Nb2O8", "fit": 1}, "method": "One abrupt interface between two stoichiometric slabs in vacuum, at 0 K, with the film strained to the substrate. Indices are on the axes of each space group's standard setting. Each crystal was relaxed beforehand in r²SCAN+rVV10 in VASP. The learned potential PET-MAD ranked its faces and endings, and with D3 chose the arrangement, and but for magnetic metals and some other magnets set the film's thinning and inner displacements and each slab's far face, which DFT holds as they are. r²SCAN+rVV10 in our DFT code (PAW, 480 eV, dipole correction) relaxed up to 6 Å on each side of the interface, and the same atoms of each slab alone, for up to three pairs of endings. The values are those of the pair with the highest work of separation less the cost of its two cuts, which is the potential's less what the bare slabs gain in DFT. Band edges are those of the unstrained bulk crystals in HSE06, plus any spin–orbit shift from r²SCAN in VASP, lined up by the atoms' potentials in each slab's middle, and followed to the interface along any field there.", "check_against_measurements": {"summary": "The valence offsets were compared with published measurements on 103 pairs, whatever face was measured, and the conduction offsets on 40, many of them derived from measured gaps. They were 0.91 and 0.93 eV off (root mean square). Half of the valence offsets were within 0.38 eV, but 19 missed by over 1 eV, and the worst by 3.9 eV. Sorted afterwards, those with a face that is said to be made neutral by a partly filled plane, or with a warning of a field, did no better than predicting no change, and those with a gap of over 6 eV were about 1.2 eV off. The work and the dipole are unchecked. About a fifth of the library was added after this comparison: most of its magnets, ordered alloys and semimetals, every crystal of over 24 atoms, and those with Pr, Nd or a noble gas.", "properties": {"valence offset": {"bar": "missed, with a mean error in a change of 0.92 eV, against a bar of 0.35 and 1.76 for predicting no change", "least_change_taken_as_resolved": "0.95 eV"}, "conduction offset": {"bar": "missed, with a mean error in a change of 0.70 eV, against a bar of 0.35 and 1.42 for predicting no change", "least_change_taken_as_resolved": "0.95 eV"}}}, "known_limit": "Our DFT code often warns that a k-mesh, which is shifted off Γ, lacks the crystal's symmetry. For 107 bulk crystals with that warning, the HSE06 gaps were within 0.1 eV of VASP's. Its effect on the slabs is untested.", "warnings": ["Spin–orbit coupling may close or invert SrBiO₃'s gap, which these edges don't allow for, so they may be out by a few tenths of an eV.", "Nothing tests how far the two crystals would react in time, or whether this interface could be grown. Other faces, endings or oxygen contents can give very different values."], "caution": "Some of these results are doubtful; see the notes after them.", "substrate": {"formula": "SrBiO3", "space_group": "P2_1/c", "lattice_lengths_A": [5.937, 6.121, 10.35], "face": "(011)", "cells_in_the_ending": 1, "outer_planes_before_relaxing": "Bi, SrO at 0.9 Å, O₃ at 1.2 Å, SrO₂ at 1.6 Å (the cut goes through a plane of Bi₂, and leaves it partly filled, with Bi)", "on_the_relaxed_bare_face": "each element's outermost atom lies at a depth of 0.0 Å for Bi, 0.6 Å for O and 0.9 Å for Sr", "hse06_gap_eV": 1.09, "r2scan_rvv10_gap_without_spin_orbit_coupling_eV": 0.68, "spin_orbit_coupling_included": true, "bare_ionisation_energy_eV": 4.19, "bare_electron_affinity_eV": 3.1}, "film": {"formula": "Ba3Nb2O8", "space_group": "R-3m", "lattice_lengths_A": [6.006, 6.006, 21.349], "face": "(0001)", "cells_in_the_ending": 1, "outer_planes_before_relaxing": "Ba, O₃ at 0.7 Å, Nb at 1.3 Å, O at 2.6 Å", "on_the_relaxed_bare_face": "each element's outermost atom lies at a depth of 0.0 Å for Ba, 0.4 Å for O and 1.2 Å for Nb", "note": "The lattice lengths are the unstrained crystal's, and the bare levels the strained film's.", "hse06_gap_eV": 6.19, "r2scan_rvv10_gap_without_spin_orbit_coupling_eV": 5.24, "spin_orbit_coupling_included": true, "bare_ionisation_energy_eV": 5.45, "bare_electron_affinity_eV": -0.74}, "fit": "2 cells of Ba₃Nb₂O₈(0001) on 1 of SrBiO₃(011), with [1-210] along [100], in 62.1 Å² and 178 atoms; the film is strained by +0.5% and −1.2% in the plane and +0.4% along its normal", "values": {"valence_offset_eV": -2.43, "conduction_offset_eV": 2.67, "work_of_separation_J_per_m2": 1.09, "shortest_distance_across_A": 2.53, "interface_dipole_eV": -1.17, "alignment": "straddling (type I), with the lower conduction edge in SrBiO₃ and the higher valence edge in SrBiO₃"}, "standard_errors": {}, "definitions": {"valence_offset_eV": "The film's valence edge less the substrate's.", "conduction_offset_eV": "The film's conduction edge less the substrate's.", "work_of_separation_J_per_m2": "The energy to part the interface into two relaxed slabs, with the film still strained.", "shortest_distance_across_A": "The shortest distance between an atom of the substrate and one of the film.", "interface_dipole_eV": "How far joining raises the film's levels against the substrate's, from where a common vacuum level puts them."}, "search": ["the learned potential PET-MAD, with D3's dispersion, relaxed 32 placings, and has a work of separation of 1.09 J/m² for this one", "SrBiO₃ ends, before relaxing and in one cell of its face, in Bi, SrO at 0.9 Å, O₃ at 1.2 Å, SrO₂ at 1.6 Å (the cut goes through a plane of Bi₂, and leaves it partly filled, with Bi)", "Ba₃Nb₂O₈ ends, before relaxing and in one cell of its face, in Ba, O₃ at 0.7 Å, Nb at 1.3 Å, O at 2.6 Å"], "other_endings": [], "bonding": "shortest distance across 2.53 Å (Ba–O, the film's atom first); contacts within 1.17 times their covalent radii and 0.7 Å of both atoms' shortest: Ba–O 6.4 per nm² at 2.53–3.08 Å, O–Sr 1.6 per nm² at 2.68 Å, Nb–Sr 1.6 per nm² at 4.08 Å", "structure": {"cell_A": [[5.937, 0.0, 0.0], [-0.0, 10.457, 0.0], [0.0, 0.0, 60.48]], "symbols": "Bi O Sr O O O Sr O O Bi Bi O O Sr O O O Sr O Bi Bi O Sr O O O Sr O O Bi Bi O O Sr O O O Sr O Bi Bi O Sr O O O Sr O O Bi Bi O O Sr O O O Sr O Bi Bi O Sr O O O Sr O O Bi Bi O O Sr O O O Sr O Bi Bi O Sr O O O Sr O O Bi Bi O O Sr O O O Sr O Bi Ba O O O Nb O Ba O Nb O O O Ba Ba O O O Nb O Ba O Nb O O O Ba Ba O O O Nb O Ba O Nb O O O Ba Ba O O O Nb O Ba O Nb O O O Ba Ba O O O Nb O Ba O Nb O O O Ba Ba O O O Nb O Ba O Nb O O O Ba", "substrate_atoms": 100, "positions_from_the_learned_potential_A": [[2.87, 5.61, 7.44], [4.18, 4.19, 8.15], [3.03, 1.82, 8.48], [3.54, 7.27, 8.45], [1.29, 9.56, 8.68], [4.26, 10.22, 8.68], [5.91, 7.58, 8.93], [0.68, 2.35, 8.68], [1.33, 5.38, 8.83], [2.96, 9.07, 9.71], [5.84, 3.9, 9.7], [4.31, 2.64, 10.45], [5.21, 5.64, 10.64], [5.9, 0.49, 10.43], [1.85, 7.75, 10.95], [4.66, 8.67, 10.96], [2.43, 0.22, 11.06], [2.8, 5.45, 11.21], [1.18, 3.47, 11.34], [3.0, 2.06, 12.21], [5.91, 7.31, 12.26], [4.83, 0.92, 12.97], [3.05, 9.22, 13.19], [3.58, 4.03, 13.29], [1.25, 5.85, 13.47], [4.08, 6.94, 13.54], [0.08, 3.62, 13.69], [0.62, 8.96, 13.7], [1.72, 1.33, 13.98], [2.97, 5.52, 14.68], [0.0, 0.29, 14.68], [4.22, 9.71, 15.37], [5.32, 2.08, 15.65], [5.86, 7.41, 15.66], [1.86, 4.09, 15.81], [4.69, 5.19, 15.88], [2.35, 7.01, 16.07], [2.89, 1.82, 16.16], [1.11, 10.12, 16.39], [2.97, 8.96, 17.16], [0.0, 3.73, 17.16], [4.83, 7.8, 17.93], [3.05, 5.63, 18.15], [3.58, 0.45, 18.25], [1.25, 2.27, 18.43], [4.08, 3.36, 18.5], [0.08, 0.04, 18.65], [0.62, 5.38, 18.66], [1.72, 8.2, 18.95], [2.97, 1.94, 19.64], [-0.0, 7.16, 19.64], [4.22, 6.13, 20.33], [5.32, 8.95, 20.61], [5.86, 3.83, 20.62], [1.86, 0.51, 20.78], [4.69, 1.61, 20.84], [2.35, 3.42, 21.03], [2.89, 8.7, 21.13], [1.11, 6.53, 21.35], [2.97, 5.37, 22.12], [0.0, 0.15, 22.12], [4.83, 4.21, 22.89], [3.05, 2.05, 23.11], [3.58, 7.32, 23.21], [1.25, 9.14, 23.4], [4.08, 10.24, 23.47], [0.08, 6.92, 23.62], [0.62, 1.8, 23.63], [1.72, 4.62, 23.91], [2.97, 8.81, 24.6], [-0.0, 3.58, 24.6], [4.22, 2.54, 25.3], [5.32, 5.37, 25.58], [5.86, 0.25, 25.59], [1.86, 7.39, 25.74], [4.69, 8.48, 25.81], [2.35, 10.3, 25.99], [2.89, 5.11, 26.09], [1.11, 2.95, 26.31], [2.96, 1.8, 27.04], [5.93, 7.0, 27.08], [4.86, 0.81, 27.88], [3.02, 8.89, 28.2], [3.61, 3.76, 28.24], [1.31, 5.5, 28.27], [4.1, 6.67, 28.52], [0.09, 3.32, 28.54], [0.56, 8.73, 28.46], [1.69, 1.11, 28.79], [2.94, 5.23, 29.59], [0.02, 0.04, 29.5], [4.29, 9.58, 30.27], [5.38, 1.85, 30.78], [5.84, 7.37, 30.52], [1.88, 3.67, 30.71], [4.74, 5.03, 30.84], [2.19, 6.61, 30.88], [2.95, 1.16, 30.92], [1.18, 9.82, 31.04], [0.05, 3.61, 31.95], [3.0, 9.0, 53.04], [4.23, 0.78, 52.33], [1.32, 1.51, 52.49], [0.4, 8.91, 52.5], [2.96, 2.02, 51.82], [2.86, 9.01, 50.6], [0.08, 0.21, 50.38], [2.8, 2.13, 49.98], [2.97, 8.95, 48.76], [1.47, 9.82, 48.13], [4.46, 9.83, 48.14], [5.93, 1.97, 48.14], [2.97, 1.98, 47.44], [5.94, 0.25, 46.04], [1.49, 2.85, 45.34], [4.43, 2.86, 45.34], [2.97, 0.25, 45.34], [2.97, 8.96, 44.71], [5.93, 0.25, 43.47], [2.97, 1.98, 43.17], [5.93, 3.72, 42.87], [5.94, 0.23, 41.63], [4.44, 1.11, 40.99], [1.49, 1.12, 40.99], [2.97, 3.72, 41.0], [5.93, 3.72, 40.3], [2.97, 1.99, 38.89], [1.49, 9.82, 38.2], [4.43, 9.83, 38.2], [5.93, 1.99, 38.2], [5.93, 0.24, 37.57], [3.1, 1.72, 36.27], [5.89, 3.86, 36.04], [5.85, 10.45, 35.75], [2.91, 2.07, 34.46], [1.15, 2.48, 34.0], [4.1, 3.33, 33.81], [3.23, 0.53, 33.5], [5.9, 10.4, 33.18], [0.03, 3.77, 53.04], [1.26, 6.01, 52.33], [4.29, 6.74, 52.49], [3.37, 3.68, 52.5], [5.93, 7.25, 51.82], [5.83, 3.78, 50.6], [3.04, 5.44, 50.38], [5.77, 7.36, 49.98], [5.94, 3.72, 48.76], [4.44, 4.6, 48.13], [1.49, 4.6, 48.14], [2.97, 7.2, 48.14], [5.93, 7.21, 47.44], [2.97, 5.47, 46.04], [4.46, 8.08, 45.34], [1.47, 8.09, 45.34], [5.93, 5.48, 45.34], [5.93, 3.73, 44.71], [2.97, 5.48, 43.47], [5.93, 7.21, 43.17], [2.96, 8.95, 42.87], [2.97, 5.46, 41.63], [1.47, 6.34, 40.99], [4.46, 6.34, 40.99], [5.93, 8.95, 41.0], [2.97, 8.95, 40.3], [5.94, 7.22, 38.89], [4.46, 4.59, 38.2], [1.47, 4.6, 38.2], [2.97, 7.22, 38.2], [2.96, 5.48, 37.56], [5.63, 6.82, 36.38], [3.15, 9.16, 35.98], [2.79, 5.32, 35.73], [0.1, 7.15, 34.6], [4.63, 8.02, 33.78], [1.59, 8.13, 34.22], [0.28, 5.52, 33.74], [3.07, 5.82, 33.15]], "relaxed_positions_A": [[2.87, 5.61, 7.44], [4.18, 4.19, 8.15], [3.03, 1.82, 8.48], [3.54, 7.27, 8.45], [1.29, 9.56, 8.68], [4.26, 10.22, 8.68], [5.91, 7.58, 8.93], [0.68, 2.35, 8.68], [1.33, 5.38, 8.83], [2.96, 9.07, 9.71], [5.84, 3.9, 9.7], [4.31, 2.64, 10.45], [5.21, 5.64, 10.64], [5.9, 0.49, 10.43], [1.85, 7.75, 10.95], [4.66, 8.67, 10.96], [2.43, 0.22, 11.06], [2.8, 5.45, 11.21], [1.18, 3.47, 11.34], [3.0, 2.06, 12.21], [5.91, 7.31, 12.26], [4.83, 0.92, 12.97], [3.05, 9.22, 13.19], [3.58, 4.03, 13.29], [1.25, 5.85, 13.47], [4.08, 6.94, 13.54], [0.08, 3.62, 13.69], [0.62, 8.96, 13.7], [1.72, 1.33, 13.98], [2.97, 5.52, 14.68], [0.0, 0.29, 14.68], [4.22, 9.71, 15.37], [5.32, 2.08, 15.65], [5.86, 7.41, 15.66], [1.86, 4.09, 15.81], [4.69, 5.19, 15.88], [2.35, 7.01, 16.07], [2.89, 1.82, 16.16], [1.11, 10.12, 16.39], [2.97, 8.96, 17.16], [0.0, 3.73, 17.16], [4.83, 7.8, 17.93], [3.05, 5.63, 18.15], [3.58, 0.45, 18.25], [1.25, 2.27, 18.43], [4.08, 3.36, 18.5], [0.08, 0.04, 18.65], [0.62, 5.38, 18.66], [1.72, 8.2, 18.95], [2.97, 1.94, 19.64], [0.0, 7.16, 19.64], [4.22, 6.13, 20.33], [5.32, 8.95, 20.61], [5.86, 3.83, 20.62], [1.86, 0.51, 20.78], [4.69, 1.61, 20.84], [2.35, 3.42, 21.03], [2.89, 8.7, 21.13], [1.11, 6.53, 21.35], [2.97, 5.37, 22.12], [0.0, 0.15, 22.12], [4.83, 4.21, 22.89], [3.05, 2.05, 23.11], [3.58, 7.32, 23.21], [1.25, 9.14, 23.4], [4.08, 10.24, 23.47], [0.08, 6.92, 23.62], [0.62, 1.8, 23.63], [1.72, 4.62, 23.91], [2.97, 8.81, 24.6], [0.0, 3.58, 24.6], [4.22, 2.54, 25.3], [5.32, 5.37, 25.58], [5.86, 0.25, 25.59], [1.86, 7.39, 25.74], [4.69, 8.48, 25.81], [2.35, 10.3, 25.99], [2.89, 5.11, 26.09], [1.11, 2.95, 26.31], [2.96, 1.8, 27.04], [5.93, 7.0, 27.08], [4.86, 0.81, 27.89], [3.01, 8.89, 28.19], [3.61, 3.75, 28.23], [1.3, 5.5, 28.25], [4.1, 6.67, 28.51], [0.09, 3.32, 28.54], [0.56, 8.72, 28.45], [1.69, 1.11, 28.79], [2.93, 5.22, 29.58], [0.02, 0.03, 29.5], [4.29, 9.57, 30.27], [5.39, 1.84, 30.8], [5.82, 7.36, 30.52], [1.86, 3.65, 30.68], [4.74, 5.03, 30.83], [2.18, 6.61, 30.86], [2.95, 1.14, 30.93], [1.19, 9.8, 31.04], [0.04, 3.62, 31.95], [3.01, 9.03, 53.03], [4.24, 0.81, 52.33], [1.33, 1.54, 52.48], [0.41, 8.94, 52.5], [2.97, 2.05, 51.81], [2.87, 9.03, 50.6], [0.09, 0.23, 50.37], [2.81, 2.16, 49.97], [2.98, 8.97, 48.75], [1.48, 9.85, 48.13], [4.47, 9.86, 48.13], [5.94, 2.0, 48.14], [2.98, 2.01, 47.44], [5.95, 0.27, 46.03], [1.5, 2.88, 45.33], [4.45, 2.88, 45.33], [2.98, 0.28, 45.33], [2.98, 8.99, 44.7], [5.94, 0.28, 43.46], [2.98, 2.01, 43.16], [5.94, 3.75, 42.86], [5.95, 0.26, 41.62], [4.45, 1.14, 40.99], [1.5, 1.14, 40.99], [2.98, 3.74, 40.99], [5.95, 3.75, 40.29], [2.98, 2.02, 38.89], [1.5, 9.85, 38.19], [4.45, 9.86, 38.19], [5.95, 2.02, 38.19], [5.95, 0.27, 37.57], [3.13, 1.76, 36.25], [5.9, 3.87, 36.05], [5.87, 10.48, 35.75], [2.92, 2.09, 34.44], [1.17, 2.51, 34.0], [4.12, 3.33, 33.76], [3.22, 0.52, 33.52], [5.92, 10.41, 33.17], [0.04, 3.8, 53.03], [1.27, 6.04, 52.33], [4.3, 6.76, 52.48], [3.38, 3.71, 52.5], [5.94, 7.28, 51.81], [5.84, 3.8, 50.6], [3.05, 5.46, 50.37], [5.78, 7.38, 49.97], [5.95, 3.75, 48.75], [4.45, 4.62, 48.13], [1.5, 4.63, 48.13], [2.98, 7.23, 48.14], [5.95, 7.23, 47.44], [2.98, 5.5, 46.03], [4.47, 8.11, 45.33], [1.48, 8.11, 45.33], [5.95, 5.5, 45.33], [5.94, 3.76, 44.7], [2.98, 5.51, 43.46], [5.94, 7.24, 43.16], [2.97, 8.98, 42.86], [2.98, 5.49, 41.62], [1.48, 6.36, 40.99], [4.47, 6.37, 40.99], [5.94, 8.97, 40.99], [2.98, 8.98, 40.29], [5.95, 7.24, 38.89], [4.47, 4.62, 38.19], [1.48, 4.63, 38.19], [2.98, 7.25, 38.19], [2.97, 5.51, 37.55], [5.62, 6.82, 36.36], [3.16, 9.18, 35.98], [2.8, 5.33, 35.72], [0.09, 7.15, 34.59], [4.64, 8.04, 33.77], [1.59, 8.13, 34.22], [0.27, 5.54, 33.7], [3.07, 5.86, 33.14]], "largest_force_eV_per_A": 0.016}, "notes_on_the_results": {"warnings": ["SrBiO₃'s bare levels, and so the dipole, are those of its partly filled plane, and may be far from a real surface's. So may the line-up, where the crystals hardly bond."]}, "run_times": ["structure search with the learned potential PET-MAD and D3 (178 atoms): 433 s on 16 vCPUs (AMD EPYC).", "r²SCAN+rVV10 potentials and edges of a bulk crystal in our DFT code, 2 runs (13 to 20 atoms): 6 to 9 s each on 16 vCPUs (AMD EPYC).", "HSE06 band edges of a bulk crystal in our DFT code (20 atoms): 9 s on 60 vCPUs (AMD EPYC).", "HSE06 band edges of a bulk crystal in our DFT code (13 atoms): 11 s on 16 vCPUs (AMD EPYC).", "r²SCAN+rVV10 relaxation of a slab in our DFT code, 3 runs (78 to 178 atoms): 74 to 884 s each on 16 vCPUs (AMD EPYC, Intel Xeon).", "r²SCAN+rVV10 single point of a slab in our DFT code, 3 runs (78 to 178 atoms): 47 to 265 s each on 16 vCPUs (AMD EPYC, Intel Xeon)."]}